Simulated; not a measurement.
{"formula": "AuIr5S8", "space_group": "F-43m", "property": "plasma frequency and Fermi velocity", "method": {"name": "r²SCAN", "program": "The DFT code and BoltzTraP2 26.3.1", "known_error": "In our tests on 28 metals, its plasma frequencies missed the measured ones by 13% in the median and were mostly too high, most of all in the magnets Fe and FeSn, at 1.7 and 2.6 times the measured."}, "notes": ["BoltzTraP2 interpolated the bands from 220 irreducible k-points. The sums over the Fermi surface are at 300 K, without spin–orbit coupling. The plasma frequency is Drude's, unscreened. All electrons are taken to have one mean free path λ, which isn't calculated. Correlations that make electrons heavier are left out.", "These are the figures of the magnetic order that is given, and can change much with that order.", "The remaining notes are on the crystal's structure and ground state.", "The magnetic orders were compared without spin–orbit coupling, which is strong on Ir, and can change which is lowest.", "r²SCAN can give a metal moments that are too large, or that the real one lacks, and can choose the wrong order."], "caution": "The crystal's structure or ground state is in some doubt; see the notes after the results.", "structure": {"cell": {"a": 9.966}, "sites": [["Au", "4a", 0, 0, 0], ["Ir", "4c", 0.25, 0.25, 0.25], ["Ir", "16e", 0.6259, 0.6259, 0.6259], ["S", "16e", 0.3852, 0.3852, 0.3852], ["S", "16e", 0.8602, 0.8602, 0.8602]], "relaxed_in": "r²SCAN", "starting_structure": "a guess, made by putting other elements into a known structure and scaling its cell"}, "values": {"plasma_frequency_eV": 1.34, "rms_fermi_velocity_1e5_m_per_s": 1.73, "resistivity_times_mean_free_path_1e-16_ohm_m2": 51.0, "spin_polarisation_of_current_percent": 100}, "ground_state": {"method": "r²SCAN", "program": "dft", "energy_above_hull_meV_per_atom": 135, "magnetic_order": "ferromagnetic", "kind_of_order_is_decided_in_this_method": false}, "notes_on_the_results": {"notes": ["The mean plasma frequency is 1.34 eV for the majority spin and 0.06 eV for the minority spin, which add in squares. In these sums the two spins have 0.40 and 0.00 states per eV and atom. With one relaxation time, the current's spin polarisation is 100%, in favour of the majority spin.", "The remaining notes are on the crystal's structure and ground state.", "The magnetic order is undecided, since the lowest states are too close to rank with confidence.", "The Ir ions lie on a symmetry axis and, by a rough count from the net moment, may have their d level partly filled. Uniform strains that split it led to no clearly lower state, but no run started from a Jahn–Teller distortion that alternates from ion to ion. So r²SCAN could have missed a gap that needs such a distortion, or an order of the orbitals or charges."]}, "run_times": {"this_property": ["r²SCAN single point with band energies, 7 runs (14 atoms, 7×7×7 k-mesh, spin-polarised): from 17 s (bands at 20 k-points) to 1.8 min (bands at 320 k-points) on 16 vCPUs (AMD EPYC), summing to 6.3 min.", "BoltzTraP2, band interpolation and Boltzmann transport, 4 runs (14 atoms): from 3 s (11 bands, 20 irreducible k-points) to 5 s (11 bands, 220 irreducible k-points) on 4 vCPUs (Intel Xeon), summing to 16 s.", "Together these used 1.7 vCPU-hours."]}}